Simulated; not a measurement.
{"formula": "LaPt3In2", "space_group": "Pnma", "property": "plasma frequency and Fermi velocity", "method": {"name": "r²SCAN", "program": "The DFT code and BoltzTraP2 26.3.1", "known_error": "In our tests on 28 metals, its plasma frequencies missed the measured ones by 13% in the median and were mostly too high, most of all in the magnets Fe and FeSn, at 1.7 and 2.6 times the measured."}, "notes": ["BoltzTraP2 interpolated the bands from 1365 irreducible k-points. The sums over the Fermi surface are at 300 K, without spin–orbit coupling. The plasma frequency is Drude's, unscreened. All electrons are taken to have one mean free path λ, which isn't calculated. Correlations that make electrons heavier are left out."], "structure": {"cell": {"a": 10.333, "b": 4.619, "c": 10.177}, "sites": [["La", "4c", 0.2305, 0.25, 0.0572], ["Pt", "4c", 0.1204, 0.25, 0.3639], ["Pt", "4c", 0.2419, 0.25, 0.7615], ["Pt", "4c", 0.4713, 0.25, 0.6011], ["In", "4c", 0.0162, 0.25, 0.6195], ["In", "4c", 0.3968, 0.25, 0.3406]], "relaxed_in": "r²SCAN", "starting_structure": "a guess, made by putting other elements into another crystal's structure, and relaxing or resizing it with learned potentials"}, "values": {"plasma_frequency_eV": 3.28, "rms_fermi_velocity_1e5_m_per_s": 4.85, "resistivity_times_mean_free_path_1e-16_ohm_m2": 24.3, "lowest_plasma_frequency_eV": 2.23, "highest_plasma_frequency_eV": 4.42, "resistivity_times_mean_free_path_along_best_axis_1e-16_ohm_m2": 14.1, "resistivity_times_mean_free_path_along_worst_axis_1e-16_ohm_m2": 47.2}, "ground_state": {"method": "r²SCAN", "program": "dft", "energy_above_hull_meV_per_atom": 0, "magnetic_order": "none"}, "notes_on_the_results": {"notes": ["The plasma frequency is 4.42 eV along b, 2.77 along a and 2.23 along c, with a root mean square of 3.28. On their own k-mesh, these sums have 0.35 states per eV and atom at the Fermi level.", "The resistivity times λ is 14.1 × 10⁻¹⁶ Ω m² along b, 31.9 along a and 47.2 along c, with a harmonic mean of 24.3."]}, "run_times": {"this_property": ["r²SCAN single point with band energies, 11 runs (24 atoms, 90 k-points): from 48 s (bands at 39 k-points) to 2.7 min (bands at 320 k-points) on 16 vCPUs, summing to 18 min.", "BoltzTraP2, band interpolation and Boltzmann transport, 5 runs (24 atoms, 12 bands): from 3 s (39 irreducible k-points) to 11 s (1,365 irreducible k-points) on 4 vCPUs (AMD EPYC), summing to 25 s.", "Together these used 4.9 vCPU-hours."]}}